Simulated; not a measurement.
{"material": "I-42m V₃S(100) on P3₁21 Te(10-10)", "family": "metals on semiconductors and insulators", "design": {"substrate": "Te", "film": "V3S", "fit": 1}, "method": "One abrupt interface between two stoichiometric slabs in vacuum, at 0 K, with the film strained to the substrate. Indices are on the axes of each space group's standard setting. Each crystal was relaxed beforehand in r²SCAN+rVV10 in VASP. The learned potential PET-MAD ranked its faces and endings, and with D3 chose the arrangement, and but for magnetic metals and some other magnets set the film's thinning and inner displacements and each slab's far face, which DFT holds as they are. r²SCAN+rVV10 in our DFT code (PAW, 480 eV, dipole correction) relaxed up to 6 Å on each side of the interface, and the same atoms of each slab alone, for up to three pairs of endings. The values are those of the pair with the highest work of separation less the cost of its two cuts, which is the potential's less what the bare slabs gain in DFT. Band edges are those of the unstrained bulk crystals in HSE06, plus any spin–orbit shift from r²SCAN in VASP, lined up by the atoms' potentials in each slab's middle, and followed to the interface along any field there.", "check_against_measurements": {"summary": "The barriers were compared with published measurements on 249 pairs, whatever face was measured and with a pair's two barriers related by its measured gap, and were 0.45 eV off for electrons and 0.53 for holes (root mean square), with the largest misses on wide gaps. Their differences between two substrates under one metal beat predicting none, though for electrons only narrowly without the gaps of over 5 eV, but those between two metals on one substrate didn't: they were 0.44 eV off against 0.38, though 70% of those measured at 0.2 eV or more had the right sign. The works were compared with those of 62 pairs, mostly from liquid drops on ceramics or glass and then raised by 28% (the median by which the solid metals' calculated surface energies exceed their liquids' measured surface tensions), and were 0.76 J/m² too high on average, most of all on nitrides, SiC and diamond, and their differences were worse than predicting none (1.04 against 0.54 J/m²). The dipole is unchecked. Where two metals' barriers were calculated to differ by 0.65 eV or more, the measured difference was typically a third of that, so a ranking of metals is the calculation's, and may not hold in real contacts. The 25 electron barriers that were calculated at 0.6 eV or less, with 1.5 eV or more for holes, were 0.5 eV too low on average. About a fifth of the library was added after this comparison: most of its magnets, ordered alloys and semimetals, every crystal of over 24 atoms, and those with Pr, Nd or a noble gas. Eleven electron barriers with those metals, seven of them Cr's, were then 0.77 eV off, or 0.43 without Cr on BN, which was 2.2 eV too low. Three more were stopped unfinished.", "properties": {"electron barrier": {"bar": "missed, with an error in a change of substrate of 0.63 eV, against a bar of 0.40 and 1.31 for predicting no change", "least_change_taken_as_resolved": "0.65 eV"}, "hole barrier": {"bar": "missed, with an error in a change of substrate of 0.80 eV, against a bar of 0.40 and 1.71 for predicting no change", "least_change_taken_as_resolved": "0.8 eV"}}, "failed": {"a barrier's change between two metals on one substrate": "an error of 0.44 eV, against a bar of 0.40 and 0.38 for predicting no change", "work of separation": "an error in a change of 1.04 J/m², against a bar of 0.45 and 0.54 for predicting no change"}}, "known_limit": "Against measurements of liquid metals on crystals with a gap, this method's works of separation did worse than predicting no change. They are those of ideal, clean faces, and can be many times the measured ones, above all on diamond, SiC and nitrides.", "warnings": ["Nothing tests how far the two crystals would react in time, or whether this interface could be grown. Other faces, endings or oxygen contents can give very different values."], "caution": "Some of these results are doubtful; see the notes after them.", "substrate": {"formula": "Te", "space_group": "P3_121", "lattice_lengths_A": [4.467, 4.467, 5.95], "face": "(10-10)", "cells_in_the_ending": 1, "outer_planes_before_relaxing": "Te, Te at 1.0 Å, Te at 2.1 Å", "hse06_gap_eV": 0.41, "r2scan_rvv10_gap_without_spin_orbit_coupling_eV": 0.34, "spin_orbit_coupling_included": true, "bare_ionisation_energy_eV": 4.7, "bare_electron_affinity_eV": 4.29}, "film": {"formula": "V3S", "space_group": "I-42m", "lattice_lengths_A": [9.382, 9.382, 4.521], "face": "(100)", "cells_in_the_ending": 1, "outer_planes_before_relaxing": "V, V₂S at 0.6 Å, V₂S at 1.4 Å, V at 2.0 Å", "on_the_relaxed_bare_face": "each element's outermost atom lies at a depth of 0.0 Å for S and 0.0 Å for V", "note": "The lattice lengths are the unstrained crystal's, and the bare levels the strained film's.", "bare_work_function_eV": 3.71}, "fit": "2 cells of V₃S(100) on 3 of Te(10-10), with [001] along [1-210], in 79.7 Å² and 150 atoms; the film is strained by −1.2% and −4.9% in the plane and +3.7% along its normal", "values": {"electron_barrier_eV": 0.42, "hole_barrier_eV": -0.01, "work_of_separation_J_per_m2": 2.32, "shortest_distance_across_A": 2.61, "interface_dipole_eV": -1.0}, "standard_errors": {"work_of_separation_J_per_m2": 0.04, "electron_barrier_eV": 0.2, "hole_barrier_eV": 0.2, "interface_dipole_eV": 0.2, "shortest_distance_across_A": 0.01}, "definitions": {"electron_barrier_eV": "The substrate's conduction edge less the Fermi level.", "hole_barrier_eV": "The Fermi level less the substrate's valence edge.", "work_of_separation_J_per_m2": "The energy to part the interface into two relaxed slabs, with the film still strained.", "shortest_distance_across_A": "The shortest distance between an atom of the substrate and one of the film.", "interface_dipole_eV": "How far joining raises the film's levels against the substrate's, from where a common vacuum level puts them.", "standard_errors": "Rough allowances for tied endings, a field in a slab, charge in r²SCAN's bands or a semimetal's gap on the k-mesh. They aren't statistical, and leave out the method's own error."}, "search": ["the learned potential PET-MAD, with D3's dispersion, relaxed 48 placings of 3 pairs of endings, and has a work of separation of 2.65 J/m² for this one", "Te ends, before relaxing and in one cell of its face, in Te, Te at 1.0 Å, Te at 2.1 Å", "V₃S ends, before relaxing and in one cell of its face, in V, V₂S at 0.6 Å, V₂S at 1.4 Å, V at 2.0 Å"], "other_endings": ["in the same DFT with V₃S ending in V₂, V₂S₂ at 0.9 Å, V₂ at 1.7 Å, V at 2.2 Å, which ranks 0.06 J/m² behind: electron barrier 0.50 eV, hole barrier −0.09 eV, dipole −1.08 eV and work of separation 2.25 J/m², with a bare work function of 3.72 eV for V₃S and V–Te nearest across (its joined cell's furthest atom, of Te, moved 2.43 Å; less sure, for charge in r²SCAN's own bands, a negative barrier and a rearranged joined cell)", "in the same DFT with V₃S ending in V₂S, V at 0.7 Å, V₂ at 1.1 Å, V₂S₂ at 2.0 Å, which ranks 0.23 J/m² behind: electron barrier 0.38 eV, hole barrier 0.03 eV, dipole −0.88 eV and work of separation 2.14 J/m², with a bare work function of 3.80 eV for V₃S and V–Te nearest across (its joined cell's furthest atom, of Te, moved 3.36 Å; less sure, for a rearranged joined cell)", "another pair of endings ties with the first, in this ranking or in the potential's alone, so its values could have come first"], "bonding": "shortest distance across 2.61 Å (V–Te, the film's atom first); contacts within 1.17 times their covalent radii and 0.7 Å of both atoms' shortest: V–Te 28.8 per nm² at 2.61–3.09 Å", "structure": {"cell_A": [[4.467, 0.0, 0.0], [0.0, 17.851, 0.0], [0.0, 0.0, 50.4]], "symbols": "Te Te Te Te Te Te Te Te Te Te Te Te Te Te Te Te Te Te Te Te Te Te Te Te Te Te Te Te Te Te Te Te Te Te Te Te Te Te Te Te Te Te Te Te Te Te Te Te Te Te Te Te Te Te V V V V S S V V V V V S S V V V V V V V S S V V V V V S S V V V V V V V S S V V V V V S S V V V V V V V S S V V V V V S S V V V V V V V S S V V V V V S S V V V V V V V S S V V V V V S S V V V", "substrate_atoms": 54, "positions_from_the_learned_potential_A": [[2.75, 17.74, 6.8], [1.07, 1.9, 7.72], [2.82, 3.88, 8.83], [0.57, 17.84, 10.72], [3.28, 1.98, 11.74], [0.59, 3.97, 12.76], [2.83, 0.0, 14.58], [1.05, 1.98, 15.61], [2.83, 3.97, 16.63], [0.59, 0.0, 18.45], [3.28, 1.98, 19.47], [0.59, 3.97, 20.5], [2.83, 0.0, 22.32], [1.05, 1.98, 23.34], [2.75, 3.99, 24.36], [3.62, 0.79, 27.16], [0.67, 3.2, 28.78], [2.64, 6.05, 29.01], [2.75, 5.84, 6.8], [1.07, 7.85, 7.72], [2.82, 9.83, 8.83], [0.57, 5.94, 10.72], [3.28, 7.93, 11.74], [0.59, 9.92, 12.76], [2.83, 5.95, 14.58], [1.05, 7.93, 15.61], [2.83, 9.92, 16.63], [0.59, 5.95, 18.45], [3.28, 7.93, 19.47], [0.59, 9.92, 20.5], [2.83, 5.95, 22.32], [1.05, 7.93, 23.34], [2.87, 9.96, 24.35], [3.43, 6.83, 26.15], [0.58, 8.6, 27.55], [3.13, 11.14, 27.93], [2.75, 11.79, 6.8], [1.07, 13.8, 7.72], [2.82, 15.78, 8.83], [0.57, 11.89, 10.72], [3.28, 13.88, 11.74], [0.59, 15.87, 12.76], [2.83, 11.9, 14.58], [1.05, 13.88, 15.61], [2.83, 15.87, 16.63], [0.59, 11.9, 18.45], [3.28, 13.88, 19.47], [0.59, 15.87, 20.5], [2.83, 11.9, 22.32], [1.05, 13.88, 23.34], [2.78, 15.89, 24.36], [0.01, 12.6, 25.87], [1.37, 13.38, 29.2], [3.21, 16.18, 28.43], [0.78, 1.46, 43.6], [3.08, 0.03, 43.59], [4.21, 15.47, 42.7], [4.12, 3.86, 42.7], [1.97, 15.88, 43.16], [1.88, 3.46, 43.15], [0.8, 17.75, 42.02], [3.05, 1.59, 42.03], [1.93, 14.13, 41.54], [3.01, 16.67, 41.02], [0.84, 2.67, 41.02], [4.16, 14.13, 40.82], [1.93, 0.74, 40.12], [0.79, 15.95, 39.93], [3.06, 3.39, 39.93], [4.16, 0.74, 39.49], [2.99, 14.93, 38.94], [0.87, 4.41, 38.94], [1.92, 2.02, 38.07], [1.92, 17.31, 38.08], [4.16, 2.61, 38.07], [4.16, 16.73, 38.08], [2.99, 4.4, 37.18], [0.86, 14.94, 37.18], [4.16, 0.74, 36.68], [0.77, 3.36, 36.18], [3.08, 15.98, 36.17], [1.93, 0.74, 36.0], [4.13, 5.16, 35.32], [3.01, 2.6, 35.07], [0.82, 16.78, 35.16], [1.89, 14.13, 34.65], [0.76, 1.57, 34.1], [3.08, 17.78, 34.12], [4.06, 15.41, 33.42], [4.19, 3.95, 33.21], [1.86, 16.01, 33.26], [1.96, 3.35, 33.12], [0.74, 17.76, 32.34], [3.08, 1.52, 32.27], [1.82, 14.17, 31.82], [3.06, 16.7, 31.32], [0.82, 2.49, 31.34], [4.25, 5.51, 31.3], [1.88, 0.62, 30.37], [0.89, 16.18, 30.14], [3.07, 3.61, 30.51], [4.13, 0.78, 29.73], [0.78, 10.38, 43.6], [3.08, 8.96, 43.59], [4.21, 6.55, 42.7], [4.12, 12.79, 42.7], [1.97, 6.96, 43.16], [1.88, 12.38, 43.15], [0.8, 8.82, 42.02], [3.05, 10.52, 42.03], [1.93, 5.21, 41.54], [3.01, 7.75, 41.02], [0.84, 11.59, 41.02], [4.16, 5.2, 40.82], [1.93, 9.67, 40.12], [0.79, 7.03, 39.93], [3.06, 12.31, 39.93], [4.16, 9.67, 39.49], [2.99, 6.0, 38.94], [0.87, 13.33, 38.94], [1.92, 10.95, 38.07], [1.92, 8.39, 38.08], [4.16, 11.53, 38.07], [4.16, 7.81, 38.08], [2.99, 13.32, 37.18], [0.86, 6.01, 37.18], [4.16, 9.67, 36.68], [0.77, 12.29, 36.18], [3.08, 7.05, 36.17], [1.93, 9.67, 36.0], [4.13, 14.08, 35.31], [3.03, 11.53, 35.1], [0.82, 7.86, 35.2], [1.9, 5.18, 34.65], [0.76, 10.49, 34.11], [3.09, 8.87, 34.14], [4.1, 6.49, 33.44], [4.16, 12.89, 33.17], [1.9, 7.09, 33.35], [1.92, 12.29, 33.22], [0.74, 8.83, 32.4], [3.1, 10.48, 32.3], [1.97, 5.31, 31.89], [3.04, 7.67, 31.37], [1.02, 11.43, 31.3], [4.03, 14.57, 31.26], [1.88, 9.43, 30.45], [0.57, 7.43, 29.99], [3.58, 12.43, 30.42], [4.1, 9.73, 29.95]], "relaxed_positions_A": [[2.75, 17.74, 6.8], [1.07, 1.9, 7.72], [2.82, 3.88, 8.83], [0.57, 17.84, 10.72], [3.28, 1.98, 11.74], [0.59, 3.97, 12.76], [2.83, 0.0, 14.58], [1.05, 1.98, 15.61], [2.83, 3.97, 16.63], [0.59, 0.0, 18.45], [3.28, 1.98, 19.47], [0.59, 3.97, 20.5], [2.83, 0.0, 22.32], [1.05, 1.98, 23.34], [2.76, 3.98, 24.36], [3.75, 0.69, 27.09], [0.66, 3.19, 28.75], [2.66, 6.04, 29.03], [2.75, 5.84, 6.8], [1.07, 7.85, 7.72], [2.82, 9.83, 8.83], [0.57, 5.94, 10.72], [3.28, 7.93, 11.74], [0.59, 9.92, 12.76], [2.83, 5.95, 14.58], [1.05, 7.93, 15.61], [2.83, 9.92, 16.63], [0.59, 5.95, 18.45], [3.28, 7.93, 19.47], [0.59, 9.92, 20.5], [2.83, 5.95, 22.32], [1.05, 7.93, 23.34], [2.85, 9.96, 24.33], [3.44, 6.72, 26.16], [0.59, 8.53, 27.52], [3.14, 11.09, 27.89], [2.75, 11.79, 6.8], [1.07, 13.8, 7.72], [2.82, 15.78, 8.83], [0.57, 11.89, 10.72], [3.28, 13.88, 11.74], [0.59, 15.87, 12.76], [2.83, 11.9, 14.58], [1.05, 13.88, 15.61], [2.83, 15.87, 16.63], [0.59, 11.9, 18.45], [3.28, 13.88, 19.47], [0.59, 15.87, 20.5], [2.83, 11.9, 22.32], [1.05, 13.88, 23.34], [2.77, 15.89, 24.34], [0.06, 12.6, 25.91], [1.39, 13.31, 29.24], [3.23, 16.16, 28.44], [0.79, 1.47, 43.66], [3.09, 0.05, 43.66], [4.21, 15.49, 42.77], [4.12, 3.88, 42.77], [1.98, 15.9, 43.22], [1.89, 3.48, 43.22], [0.81, 17.76, 42.09], [3.06, 1.61, 42.09], [1.93, 14.15, 41.61], [3.02, 16.69, 41.09], [0.85, 2.69, 41.09], [4.17, 14.15, 40.89], [1.94, 0.76, 40.19], [0.8, 15.97, 40.0], [3.07, 3.4, 40.0], [4.17, 0.76, 39.56], [2.99, 14.95, 39.01], [0.87, 4.43, 39.01], [1.93, 2.04, 38.14], [1.93, 17.33, 38.14], [4.17, 2.62, 38.14], [4.17, 16.75, 38.15], [3.0, 4.42, 37.25], [0.87, 14.96, 37.25], [4.17, 0.76, 36.75], [0.78, 3.38, 36.25], [3.09, 16.0, 36.24], [1.94, 0.76, 36.07], [4.14, 5.17, 35.37], [3.01, 2.6, 35.15], [0.83, 16.81, 35.23], [1.9, 14.14, 34.68], [0.75, 1.56, 34.15], [3.09, 17.82, 34.15], [4.07, 15.43, 33.47], [4.18, 3.97, 33.26], [1.86, 16.05, 33.31], [1.95, 3.35, 33.22], [0.73, 17.79, 32.35], [3.09, 1.55, 32.3], [1.82, 14.17, 31.87], [3.06, 16.73, 31.33], [0.84, 2.59, 31.35], [4.27, 5.51, 31.34], [1.88, 0.65, 30.38], [0.9, 16.17, 30.16], [3.1, 3.63, 30.49], [4.12, 0.74, 29.68], [0.79, 10.4, 43.66], [3.09, 8.98, 43.66], [4.21, 6.56, 42.77], [4.12, 12.81, 42.77], [1.98, 6.98, 43.22], [1.89, 12.4, 43.22], [0.81, 8.84, 42.09], [3.06, 10.54, 42.09], [1.93, 5.22, 41.61], [3.02, 7.76, 41.09], [0.85, 11.61, 41.09], [4.17, 5.22, 40.89], [1.94, 9.69, 40.19], [0.8, 7.05, 40.0], [3.07, 12.33, 40.0], [4.17, 9.69, 39.56], [2.99, 6.02, 39.01], [0.87, 13.35, 39.01], [1.93, 10.97, 38.14], [1.93, 8.4, 38.14], [4.17, 11.55, 38.14], [4.17, 7.82, 38.15], [3.0, 13.34, 37.25], [0.87, 6.03, 37.25], [4.17, 9.68, 36.75], [0.78, 12.3, 36.25], [3.09, 7.07, 36.24], [1.94, 9.69, 36.07], [4.13, 14.1, 35.36], [3.04, 11.54, 35.19], [0.83, 7.88, 35.27], [1.91, 5.19, 34.71], [0.77, 10.49, 34.15], [3.12, 8.9, 34.19], [4.11, 6.5, 33.48], [4.15, 12.92, 33.21], [1.92, 7.12, 33.42], [1.94, 12.27, 33.27], [0.77, 8.81, 32.39], [3.15, 10.48, 32.34], [1.99, 5.32, 31.96], [3.08, 7.69, 31.38], [1.02, 11.42, 31.33], [4.03, 14.59, 31.3], [1.92, 9.45, 30.45], [0.58, 7.43, 29.98], [3.6, 12.43, 30.47], [4.16, 9.74, 29.94]], "largest_force_eV_per_A": 0.024}, "notes_on_the_results": {"warnings": ["The Fermi level has reached r²SCAN's own valence band, whose carriers hold it back, so the barriers are less sure. The edges are read just behind the relaxed atoms.", "A negative barrier's size isn't reliable, since the edges were corrected after the charge had settled, and the k-mesh misses the band's extremum. It means that there is little or no barrier, and that the other is about the gap.", "The joined cell has rearranged, moving an atom of Te in Te by 5.9 Å, and another search could end elsewhere."]}, "run_times": ["structure search with the learned potential PET-MAD and D3 (150 atoms): 592 s on 16 vCPUs (AMD EPYC).", "r²SCAN+rVV10 potentials and edges of a bulk crystal in our DFT code (3 atoms): 4 s on 16 vCPUs (AMD EPYC).", "HSE06 band edges of a bulk crystal in our DFT code (3 atoms): 7 s on 16 vCPUs (AMD EPYC).", "r²SCAN+rVV10 relaxation of a slab in our DFT code, 7 runs (54 to 150 atoms): 63 to 1,432 s each on 16 vCPUs (AMD EPYC).", "r²SCAN+rVV10 single point of a slab in our DFT code, 3 runs (150 atoms): 271 to 697 s each on 60 vCPUs (AMD EPYC, Intel Xeon).", "r²SCAN+rVV10 single point of a slab in our DFT code, 4 runs (54 to 96 atoms): 57 to 274 s each on 16 vCPUs (AMD EPYC, Intel Xeon)."]}